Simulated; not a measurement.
{"material": "Fm-3m YB₁₂(100) on Pcca BiGaO₃(001)", "family": "metals on semiconductors and insulators", "design": {"substrate": "BiGaO3", "film": "YB12", "fit": 1}, "method": "One abrupt interface between two stoichiometric slabs in vacuum, at 0 K, with the film strained to the substrate. Indices are on the axes of each space group's standard setting. Each crystal was relaxed beforehand in r²SCAN+rVV10 in VASP. The learned potential PET-MAD ranked its faces and endings, and with D3 chose the arrangement, and but for magnetic metals and some other magnets set the film's thinning and inner displacements and each slab's far face, which DFT holds as they are. r²SCAN+rVV10 in our DFT code (PAW, 480 eV, dipole correction) relaxed up to 6 Å on each side of the interface, and the same atoms of each slab alone, for up to three pairs of endings. The values are those of the pair with the highest work of separation less the cost of its two cuts, which is the potential's less what the bare slabs gain in DFT. Band edges are those of the unstrained bulk crystals in HSE06, plus any spin–orbit shift from r²SCAN in VASP, lined up by the atoms' potentials in each slab's middle, and followed to the interface along any field there.", "check_against_measurements": {"summary": "The barriers were compared with published measurements on 249 pairs, whatever face was measured and with a pair's two barriers related by its measured gap, and were 0.45 eV off for electrons and 0.53 for holes (root mean square), with the largest misses on wide gaps. Their differences between two substrates under one metal beat predicting none, though for electrons only narrowly without the gaps of over 5 eV, but those between two metals on one substrate didn't: they were 0.44 eV off against 0.38, though 70% of those measured at 0.2 eV or more had the right sign. The works were compared with those of 62 pairs, mostly from liquid drops on ceramics or glass and then raised by 28% (the median by which the solid metals' calculated surface energies exceed their liquids' measured surface tensions), and were 0.76 J/m² too high on average, most of all on nitrides, SiC and diamond, and their differences were worse than predicting none (1.04 against 0.54 J/m²). The dipole is unchecked. Where two metals' barriers were calculated to differ by 0.65 eV or more, the measured difference was typically a third of that, so a ranking of metals is the calculation's, and may not hold in real contacts. The 25 electron barriers that were calculated at 0.6 eV or less, with 1.5 eV or more for holes, were 0.5 eV too low on average. About a fifth of the library was added after this comparison: most of its magnets, ordered alloys and semimetals, every crystal of over 24 atoms, and those with Pr, Nd or a noble gas. Eleven electron barriers with those metals, seven of them Cr's, were then 0.77 eV off, or 0.43 without Cr on BN, which was 2.2 eV too low. Three more were stopped unfinished.", "properties": {"electron barrier": {"bar": "missed, with an error in a change of substrate of 0.63 eV, against a bar of 0.40 and 1.31 for predicting no change", "least_change_taken_as_resolved": "0.65 eV"}, "hole barrier": {"bar": "missed, with an error in a change of substrate of 0.80 eV, against a bar of 0.40 and 1.71 for predicting no change", "least_change_taken_as_resolved": "0.8 eV"}}, "failed": {"a barrier's change between two metals on one substrate": "an error of 0.44 eV, against a bar of 0.40 and 0.38 for predicting no change", "work of separation": "an error in a change of 1.04 J/m², against a bar of 0.45 and 0.54 for predicting no change"}}, "known_limit": "Against measurements of liquid metals on crystals with a gap, this method's works of separation did worse than predicting no change. They are those of ideal, clean faces, and can be many times the measured ones, above all on diamond, SiC and nitrides.", "warnings": ["Nothing tests how far the two crystals would react in time, or whether this interface could be grown. Other faces, endings or oxygen contents can give very different values."], "caution": "Some of these results are doubtful; see the notes after them.", "substrate": {"formula": "BiGaO3", "space_group": "Pcca", "lattice_lengths_A": [5.413, 5.143, 9.878], "face": "(001)", "cells_in_the_ending": 1, "outer_planes_before_relaxing": "O, BiGa at 1.2 Å, O₂ at 2.0 Å, O₂ at 3.0 Å (the cut goes through a plane of O₂, and leaves it partly filled, with O)", "on_the_relaxed_bare_face": "each element's outermost atom lies at a depth of 0.0 Å for O, 1.0 Å for Bi and 1.3 Å for Ga", "hse06_gap_eV": 2.94, "r2scan_rvv10_gap_without_spin_orbit_coupling_eV": 2.34, "spin_orbit_coupling_included": true, "bare_ionisation_energy_eV": 7.15, "bare_electron_affinity_eV": 4.21}, "film": {"formula": "YB12", "space_group": "Fm-3m", "lattice_lengths_A": [7.488, 7.488, 7.488], "face": "(100)", "cells_in_the_ending": 1, "outer_planes_before_relaxing": "B₄, B₄ at 1.2 Å, YB₄ at 2.5 Å", "on_the_relaxed_bare_face": "each element's outermost atom lies at a depth of 0.0 Å for B and 2.5 Å for Y", "note": "The lattice lengths are the unstrained crystal's, and the bare levels the strained film's.", "bare_work_function_eV": 5.14}, "fit": "1 cell of YB₁₂(100) on 1 of BiGaO₃(001), with [01-1] along [010], in 27.8 Å² and 79 atoms; the film is strained by +2.2% and −2.9% in the plane and +0.3% along its normal", "values": {"electron_barrier_eV": 1.16, "hole_barrier_eV": 1.78, "work_of_separation_J_per_m2": 1.94, "shortest_distance_across_A": 1.42, "interface_dipole_eV": -0.22}, "standard_errors": {}, "definitions": {"electron_barrier_eV": "The substrate's conduction edge less the Fermi level.", "hole_barrier_eV": "The Fermi level less the substrate's valence edge.", "work_of_separation_J_per_m2": "The energy to part the interface into two relaxed slabs, with the film still strained.", "shortest_distance_across_A": "The shortest distance between an atom of the substrate and one of the film.", "interface_dipole_eV": "How far joining raises the film's levels against the substrate's, from where a common vacuum level puts them."}, "search": ["the learned potential PET-MAD, with D3's dispersion, relaxed 32 placings of 2 pairs of endings, and has a work of separation of 2.15 J/m² for this one", "BiGaO₃ ends, before relaxing and in one cell of its face, in O, BiGa at 1.2 Å, O₂ at 2.0 Å, O₂ at 3.0 Å (the cut goes through a plane of O₂, and leaves it partly filled, with O)", "YB₁₂ ends, before relaxing and in one cell of its face, in B₄, B₄ at 1.2 Å, YB₄ at 2.5 Å"], "other_endings": ["in the same DFT with YB₁₂ ending in YB₄, B₄ at 1.3 Å, B₄ at 2.5 Å, which ranks 0.20 J/m² behind: electron barrier 0.87 eV, hole barrier 2.07 eV, dipole −1.46 eV and work of separation 1.65 J/m², with a bare work function of 3.61 eV for YB₁₂ and B–O nearest across (its joined cell's furthest atom, of O, moved 1.04 Å; less sure, for the start of a reaction or of mixing)"], "bonding": "shortest distance across 1.42 Å (B–O, the film's atom first); contacts within 1.17 times their covalent radii and 0.7 Å of both atoms' shortest: B–O 7.2 per nm² at 1.42–1.51 Å, B–Ga 3.6 per nm² at 2.17 Å, B–Bi 3.6 per nm² at 2.71 Å", "structure": {"cell_A": [[5.143, 0.0, 0.0], [0.0, 5.413, 0.0], [0.0, 0.0, 43.2]], "symbols": "O Ga Bi O O O O Bi Ga O O Ga Bi O O O O Bi Ga O O Ga Bi O O O O Bi Ga O O Ga Bi O O O O Bi Ga O Y B B B B B B B B B B B B Y B B B B B B B B B B B B Y B B B B B B B B B B B B", "substrate_atoms": 40, "positions_from_the_learned_potential_A": [[3.4, 3.03, 6.52], [2.71, 2.04, 7.86], [4.87, 4.15, 7.53], [0.92, 2.18, 8.18], [3.63, 0.54, 8.45], [3.62, 3.26, 9.14], [0.88, 4.85, 9.64], [5.06, 1.34, 9.95], [2.45, 4.16, 10.29], [1.88, 2.68, 11.3], [3.31, 5.4, 11.36], [2.57, 1.35, 12.42], [0.0, 4.06, 12.68], [1.19, 0.51, 13.3], [3.96, 2.19, 13.3], [3.96, 4.9, 14.31], [1.19, 3.22, 14.31], [0.0, 1.35, 14.93], [2.57, 4.06, 15.2], [3.29, 2.71, 16.28], [1.85, 0.0, 16.28], [2.57, 1.35, 17.35], [0.0, 4.06, 17.62], [1.19, 2.19, 18.24], [3.96, 0.51, 18.24], [3.96, 3.22, 19.25], [1.19, 4.9, 19.25], [0.0, 1.35, 19.87], [2.57, 4.06, 20.14], [1.9, 2.69, 21.2], [3.3, 5.4, 21.23], [2.43, 1.25, 22.28], [5.03, 3.97, 22.57], [0.84, 0.51, 22.88], [3.48, 2.15, 23.52], [3.74, 4.76, 24.06], [0.93, 3.18, 24.31], [4.89, 1.21, 24.87], [2.64, 3.51, 24.97], [2.33, 5.28, 25.99], [2.37, 1.39, 36.63], [4.95, 0.55, 36.64], [4.95, 2.24, 36.63], [3.18, 4.11, 36.67], [1.55, 4.1, 36.68], [0.7, 3.17, 35.51], [4.04, 5.03, 35.51], [4.04, 3.17, 35.51], [0.71, 5.03, 35.51], [1.5, 2.3, 34.25], [3.25, 0.49, 34.25], [3.25, 2.3, 34.25], [1.5, 0.49, 34.25], [4.95, 4.1, 33.02], [2.37, 3.22, 33.0], [2.37, 4.98, 33.0], [0.64, 1.4, 33.0], [4.11, 1.4, 33.0], [3.26, 0.49, 31.74], [1.5, 2.3, 31.74], [1.5, 0.49, 31.74], [3.25, 2.3, 31.74], [4.08, 4.99, 30.52], [0.66, 3.21, 30.53], [0.7, 5.02, 30.53], [4.05, 3.18, 30.51], [2.4, 1.41, 29.38], [4.98, 0.5, 29.26], [4.94, 2.28, 29.25], [3.2, 4.06, 29.26], [1.52, 4.14, 29.24], [0.79, 3.07, 28.05], [3.95, 5.13, 28.1], [4.25, 3.39, 27.79], [0.44, 4.78, 27.84], [1.72, 2.02, 27.01], [3.11, 0.72, 26.93], [3.32, 2.42, 26.7], [1.28, 0.38, 26.78]], "relaxed_positions_A": [[3.4, 3.03, 6.52], [2.71, 2.04, 7.86], [4.87, 4.15, 7.53], [0.92, 2.18, 8.18], [3.63, 0.54, 8.45], [3.62, 3.26, 9.14], [0.88, 4.85, 9.64], [5.06, 1.34, 9.95], [2.45, 4.16, 10.29], [1.88, 2.68, 11.3], [3.31, 5.4, 11.36], [2.57, 1.35, 12.42], [0.0, 4.06, 12.68], [1.19, 0.51, 13.3], [3.96, 2.19, 13.3], [3.96, 4.9, 14.31], [1.19, 3.22, 14.31], [0.0, 1.35, 14.93], [2.57, 4.06, 15.2], [3.29, 2.71, 16.28], [1.85, 0.0, 16.28], [2.57, 1.35, 17.35], [0.0, 4.06, 17.62], [1.19, 2.19, 18.24], [3.96, 0.51, 18.24], [3.96, 3.22, 19.25], [1.19, 4.9, 19.25], [0.0, 1.35, 19.87], [2.57, 4.06, 20.14], [1.91, 2.7, 21.21], [3.3, 5.42, 21.22], [2.45, 1.27, 22.29], [5.04, 3.98, 22.56], [0.88, 0.51, 22.91], [3.54, 2.19, 23.5], [3.78, 4.8, 24.05], [0.96, 3.18, 24.27], [4.94, 1.22, 24.85], [2.65, 3.55, 24.96], [2.3, 5.26, 25.94], [2.35, 1.36, 36.64], [4.92, 0.51, 36.65], [4.92, 2.21, 36.64], [3.16, 4.07, 36.68], [1.53, 4.07, 36.69], [0.68, 3.14, 35.52], [4.02, 5.0, 35.52], [4.02, 3.14, 35.52], [0.68, 5.0, 35.52], [1.47, 2.27, 34.26], [3.23, 0.45, 34.26], [3.22, 2.27, 34.26], [1.47, 0.46, 34.26], [4.92, 4.07, 33.03], [2.35, 3.19, 33.01], [2.35, 4.95, 33.01], [0.61, 1.37, 33.01], [4.09, 1.36, 33.01], [3.23, 0.46, 31.76], [1.47, 2.27, 31.75], [1.47, 0.45, 31.75], [3.23, 2.27, 31.75], [4.06, 4.96, 30.53], [0.63, 3.19, 30.55], [0.68, 5.0, 30.51], [4.02, 3.14, 30.51], [2.36, 1.38, 29.37], [4.95, 0.48, 29.27], [4.92, 2.26, 29.24], [3.17, 4.04, 29.26], [1.5, 4.08, 29.25], [0.77, 3.05, 28.01], [3.91, 5.12, 28.09], [4.23, 3.37, 27.79], [0.42, 4.77, 27.85], [1.72, 2.01, 26.98], [3.09, 0.71, 26.89], [3.33, 2.41, 26.68], [1.29, 0.33, 26.81]], "largest_force_eV_per_A": 0.072}, "notes_on_the_results": {"warnings": ["BiGaO₃'s bare levels, and so the dipole, are those of its partly filled plane, and may be far from a real surface's. So may the line-up, where the crystals hardly bond."]}, "run_times": ["structure search with the learned potential PET-MAD and D3 (79 atoms): 298 s on 16 vCPUs (AMD EPYC).", "r²SCAN+rVV10 potentials and edges of a bulk crystal in our DFT code (20 atoms): 7 s on 16 vCPUs (AMD EPYC).", "HSE06 band edges of a bulk crystal in our DFT code (20 atoms): 26 s on 60 vCPUs (AMD EPYC).", "r²SCAN+rVV10 relaxation of a slab in our DFT code, 5 runs (39 to 79 atoms): 31 to 348 s each on 16 vCPUs (AMD EPYC, Intel Xeon).", "r²SCAN+rVV10 single point of a slab in our DFT code, 5 runs (39 to 79 atoms): 13 to 103 s each on 16 vCPUs (AMD EPYC, Intel Xeon)."]}